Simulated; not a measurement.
{"material": "R-3m BaSiF₆(11-20) on P-3m1 Mg₃Sb₂(0001)", "family": "junctions of semiconductors and insulators", "design": {"substrate": "Mg3Sb2", "film": "BaSiF6", "fit": 1}, "method": "One abrupt interface between two stoichiometric slabs in vacuum, at 0 K, with the film strained to the substrate. Indices are on the axes of each space group's standard setting. Each crystal was relaxed beforehand in r²SCAN+rVV10 in VASP. The learned potential PET-MAD ranked its faces and endings, and with D3 chose the arrangement, and but for magnetic metals and some other magnets set the film's thinning and inner displacements and each slab's far face, which DFT holds as they are. r²SCAN+rVV10 in our DFT code (PAW, 480 eV, dipole correction) relaxed up to 6 Å on each side of the interface, and the same atoms of each slab alone, for up to three pairs of endings. The values are those of the pair with the highest work of separation less the cost of its two cuts, which is the potential's less what the bare slabs gain in DFT. Band edges are those of the unstrained bulk crystals in HSE06, plus any spin–orbit shift from r²SCAN in VASP, lined up by the atoms' potentials in each slab's middle, and followed to the interface along any field there.", "check_against_measurements": {"summary": "The valence offsets were compared with published measurements on 103 pairs, whatever face was measured, and the conduction offsets on 40, many of them derived from measured gaps. They were 0.91 and 0.93 eV off (root mean square). Half of the valence offsets were within 0.38 eV, but 19 missed by over 1 eV, and the worst by 3.9 eV. Sorted afterwards, those with a face that is said to be made neutral by a partly filled plane, or with a warning of a field, did no better than predicting no change, and those with a gap of over 6 eV were about 1.2 eV off. The work and the dipole are unchecked. About a fifth of the library was added after this comparison: most of its magnets, ordered alloys and semimetals, every crystal of over 24 atoms, and those with Pr, Nd or a noble gas.", "properties": {"valence offset": {"bar": "missed, with a mean error in a change of 0.92 eV, against a bar of 0.35 and 1.76 for predicting no change", "least_change_taken_as_resolved": "0.95 eV"}, "conduction offset": {"bar": "missed, with a mean error in a change of 0.70 eV, against a bar of 0.35 and 1.42 for predicting no change", "least_change_taken_as_resolved": "0.95 eV"}}}, "warnings": ["Nothing tests how far the two crystals would react in time, or whether this interface could be grown. Other faces, endings or oxygen contents can give very different values."], "caution": "Some of these results are doubtful; see the notes after them.", "substrate": {"formula": "Mg3Sb2", "space_group": "P-3m1", "lattice_lengths_A": [4.559, 4.559, 7.203], "face": "(0001)", "cells_in_the_ending": 1, "outer_planes_before_relaxing": "Mg, Sb at 1.0 Å, Mg at 2.6 Å", "on_the_relaxed_bare_face": "each element's outermost atom lies at a depth of 0.0 Å for Mg and 0.7 Å for Sb", "hse06_gap_eV": 0.52, "r2scan_rvv10_gap_without_spin_orbit_coupling_eV": 0.54, "spin_orbit_coupling_included": true, "bare_ionisation_energy_eV": 3.56, "bare_electron_affinity_eV": 3.04}, "film": {"formula": "BaSiF6", "space_group": "R-3m", "lattice_lengths_A": [7.131, 7.131, 6.939], "face": "(11-20)", "cells_in_the_ending": 1, "outer_planes_before_relaxing": "F₂, BaSiF₂ at 1.2 Å, F₂ at 2.4 Å", "on_the_relaxed_bare_face": "each element's outermost atom lies at a depth of 0.0 Å for F, 1.2 Å for Si and 1.4 Å for Ba", "note": "The lattice lengths are the unstrained crystal's, and the bare levels the strained film's.", "hse06_gap_eV": 10.32, "r2scan_rvv10_gap_without_spin_orbit_coupling_eV": 8.84, "spin_orbit_coupling_included": true, "bare_ionisation_energy_eV": 10.48, "bare_electron_affinity_eV": 0.17}, "fit": "2 cells of BaSiF₆(11-20) on 3 of Mg₃Sb₂(0001), with [1-10-1] along [11-20], in 54.0 Å² and 156 atoms; the film is strained by −1.4% and −4.1% in the plane and +2.2% along its normal", "values": {"valence_offset_eV": -7.21, "conduction_offset_eV": 2.59, "work_of_separation_J_per_m2": 0.53, "shortest_distance_across_A": 2.01, "interface_dipole_eV": -0.29, "alignment": "straddling (type I), with the lower conduction edge in Mg₃Sb₂ and the higher valence edge in Mg₃Sb₂"}, "standard_errors": {}, "definitions": {"valence_offset_eV": "The film's valence edge less the substrate's.", "conduction_offset_eV": "The film's conduction edge less the substrate's.", "work_of_separation_J_per_m2": "The energy to part the interface into two relaxed slabs, with the film still strained.", "shortest_distance_across_A": "The shortest distance between an atom of the substrate and one of the film.", "interface_dipole_eV": "How far joining raises the film's levels against the substrate's, from where a common vacuum level puts them."}, "search": ["the learned potential PET-MAD, with D3's dispersion, relaxed 32 placings, and has a work of separation of 0.75 J/m² for this one", "Mg₃Sb₂ ends, before relaxing and in one cell of its face, in Mg, Sb at 1.0 Å, Mg at 2.6 Å", "BaSiF₆ ends, before relaxing and in one cell of its face, in F₂, BaSiF₂ at 1.2 Å, F₂ at 2.4 Å"], "other_endings": [], "bonding": "shortest distance across 2.01 Å (F–Mg, the film's atom first); contacts within 1.17 times their covalent radii and 0.7 Å of both atoms' shortest: F–Mg 3.7 per nm² at 2.01–2.02 Å, Ba–Sb 1.9 per nm² at 4.12 Å", "structure": {"cell_A": [[4.559, 0.0, 0.0], [-2.28, 11.845, 0.0], [0.0, 0.0, 64.0]], "symbols": "Mg Sb Mg Sb Mg Mg Sb Mg Sb Mg Mg Sb Mg Sb Mg Mg Sb Mg Sb Mg Mg Sb Mg Sb Mg Mg Sb Mg Sb Mg Mg Sb Mg Sb Mg Mg Sb Mg Sb Mg Mg Sb Mg Sb Mg Mg Sb Mg Sb Mg Mg Sb Mg Sb Mg Mg Sb Mg Sb Mg F F Ba Si F F F F F F Ba Si F F F F F F Ba Si F F F F F F Ba Si F F F F F F Ba Si F F F F F F Ba Si F F F F F F Ba Si F F F F F F Ba Si F F F F F F Ba Si F F F F F F Ba Si F F F F F F Ba Si F F F F F F Ba Si F F F F", "substrate_atoms": 60, "positions_from_the_learned_potential_A": [[2.28, 1.32, 7.18], [-0.0, 2.64, 7.89], [0.01, 0.0, 9.62], [2.28, 1.32, 11.21], [0.0, 2.63, 12.22], [2.28, 1.32, 14.14], [0.0, 2.63, 15.14], [0.0, 0.0, 16.78], [2.28, 1.32, 18.42], [0.0, 2.63, 19.42], [2.28, 1.32, 21.34], [0.0, 2.63, 22.34], [0.0, 0.0, 23.98], [2.28, 1.32, 25.62], [0.0, 2.63, 26.62], [2.28, 1.32, 28.54], [0.0, 2.69, 29.48], [0.01, 0.22, 30.96], [2.3, 1.17, 32.68], [0.02, 2.12, 33.95], [-0.0, 5.27, 7.18], [2.28, 6.59, 7.89], [2.29, 3.95, 9.62], [0.0, 5.26, 11.21], [2.28, 6.58, 12.22], [0.0, 5.26, 14.14], [2.28, 6.58, 15.14], [2.28, 3.95, 16.78], [0.0, 5.26, 18.42], [2.28, 6.58, 19.42], [0.0, 5.26, 21.34], [2.28, 6.58, 22.34], [2.28, 3.95, 23.98], [0.0, 5.26, 25.62], [2.28, 6.58, 26.62], [0.0, 5.26, 28.54], [2.28, 6.56, 29.56], [2.3, 3.82, 31.41], [-0.03, 4.84, 33.25], [2.24, 6.31, 34.07], [2.28, 9.22, 7.18], [-0.0, 10.53, 7.89], [0.01, 7.9, 9.62], [2.28, 9.21, 11.21], [0.0, 10.53, 12.22], [2.28, 9.21, 14.14], [0.0, 10.53, 15.14], [0.0, 7.9, 16.78], [2.28, 9.21, 18.42], [0.0, 10.53, 19.42], [2.28, 9.21, 21.34], [0.0, 10.53, 22.34], [0.0, 7.9, 23.98], [2.28, 9.21, 25.62], [0.0, 10.53, 26.62], [2.28, 9.21, 28.54], [-0.0, 10.55, 29.51], [-0.0, 7.26, 31.51], [2.27, 8.75, 32.84], [-0.01, 10.27, 32.68], [-1.28, 10.8, 56.82], [2.29, 3.7, 56.81], [1.65, 1.33, 55.53], [3.36, 4.29, 55.69], [-0.48, 2.74, 55.67], [1.5, 11.75, 55.66], [2.31, 3.75, 54.44], [-1.28, 10.74, 54.45], [0.44, 1.85, 53.13], [2.85, 0.81, 53.13], [1.07, 4.29, 51.98], [3.92, 1.33, 51.93], [2.32, 11.63, 51.94], [3.25, 2.87, 51.94], [2.85, 0.81, 50.75], [0.44, 1.85, 50.75], [-1.27, 10.74, 49.49], [2.28, 3.76, 49.49], [1.65, 1.33, 48.29], [3.35, 4.29, 48.3], [-0.52, 2.74, 48.3], [1.54, 11.76, 48.3], [2.28, 3.77, 47.1], [-1.27, 10.73, 47.1], [0.44, 1.86, 45.85], [2.85, 0.8, 45.85], [1.08, 4.29, 44.65], [3.92, 1.33, 44.66], [-2.23, 11.63, 44.65], [3.25, 2.87, 44.65], [2.85, 0.81, 43.46], [0.44, 1.85, 43.46], [-1.27, 10.74, 42.2], [2.28, 3.76, 42.2], [1.65, 1.31, 41.12], [3.36, 4.27, 41.02], [-0.51, 2.74, 41.0], [1.53, 11.73, 40.98], [2.31, 3.72, 39.8], [-1.26, 10.73, 39.81], [0.48, 1.81, 38.28], [2.92, 0.76, 38.56], [-0.08, 10.15, 37.51], [3.84, 1.25, 37.25], [2.31, 11.58, 37.16], [3.17, 2.81, 37.23], [2.69, 0.68, 36.2], [0.24, 1.82, 35.9], [-0.14, 4.88, 56.82], [1.15, 9.63, 56.81], [0.51, 7.25, 55.53], [2.22, 10.21, 55.69], [-1.62, 8.66, 55.67], [2.64, 5.83, 55.66], [1.18, 9.67, 54.44], [-0.14, 4.82, 54.45], [-0.7, 7.78, 53.13], [1.71, 6.73, 53.13], [-0.06, 10.21, 51.98], [2.78, 7.25, 51.93], [3.46, 5.71, 51.94], [2.11, 8.79, 51.94], [1.71, 6.73, 50.75], [-0.7, 7.77, 50.75], [-0.13, 4.82, 49.49], [1.14, 9.68, 49.49], [0.51, 7.25, 48.29], [2.21, 10.21, 48.3], [-1.66, 8.67, 48.3], [2.68, 5.84, 48.3], [1.14, 9.69, 47.1], [-0.13, 4.81, 47.1], [-0.7, 7.78, 45.85], [1.71, 6.72, 45.85], [-0.06, 10.21, 44.65], [2.78, 7.25, 44.66], [-1.09, 5.7, 44.65], [2.11, 8.8, 44.65], [1.71, 6.73, 43.46], [-0.7, 7.77, 43.46], [-0.13, 4.82, 42.2], [1.14, 9.68, 42.2], [0.51, 7.24, 41.11], [2.22, 10.2, 41.03], [-1.65, 8.67, 41.03], [2.67, 5.81, 40.94], [1.17, 9.64, 39.8], [-0.1, 4.8, 39.83], [-0.89, 7.8, 38.62], [1.53, 6.78, 38.35], [1.02, 4.27, 37.48], [2.79, 7.23, 37.32], [3.42, 5.66, 37.47], [2.08, 8.76, 37.1], [1.86, 6.57, 35.99], [-0.57, 7.68, 36.27]], "relaxed_positions_A": [[2.28, 1.32, 7.18], [-0.0, 2.64, 7.89], [0.01, 0.0, 9.62], [2.28, 1.32, 11.21], [0.0, 2.63, 12.22], [2.28, 1.32, 14.14], [0.0, 2.63, 15.14], [0.0, 0.0, 16.78], [2.28, 1.32, 18.42], [0.0, 2.63, 19.42], [2.28, 1.32, 21.34], [0.0, 2.63, 22.34], [0.0, 0.0, 23.98], [2.28, 1.32, 25.62], [0.0, 2.63, 26.62], [2.28, 1.32, 28.54], [0.0, 2.69, 29.48], [-0.02, 0.24, 30.94], [2.28, 1.14, 32.7], [-0.0, 2.06, 33.89], [-0.0, 5.27, 7.18], [2.28, 6.59, 7.89], [2.29, 3.95, 9.62], [0.0, 5.26, 11.21], [2.28, 6.58, 12.22], [0.0, 5.26, 14.14], [2.28, 6.58, 15.14], [2.28, 3.95, 16.78], [0.0, 5.26, 18.42], [2.28, 6.58, 19.42], [0.0, 5.26, 21.34], [2.28, 6.58, 22.34], [2.28, 3.95, 23.98], [0.0, 5.26, 25.62], [2.28, 6.58, 26.62], [0.0, 5.26, 28.54], [2.28, 6.57, 29.63], [2.28, 3.76, 31.35], [-0.05, 4.8, 33.31], [2.23, 6.29, 33.98], [2.28, 9.22, 7.18], [-0.0, 10.53, 7.89], [0.01, 7.9, 9.62], [2.28, 9.21, 11.21], [0.0, 10.53, 12.22], [2.28, 9.21, 14.14], [0.0, 10.53, 15.14], [0.0, 7.9, 16.78], [2.28, 9.21, 18.42], [0.0, 10.53, 19.42], [2.28, 9.21, 21.34], [0.0, 10.53, 22.34], [0.0, 7.9, 23.98], [2.28, 9.21, 25.62], [0.0, 10.53, 26.62], [2.28, 9.21, 28.54], [-0.0, 10.54, 29.52], [-0.0, 7.25, 31.58], [2.23, 8.89, 33.2], [-0.05, 10.25, 32.5], [-1.27, 10.63, 56.65], [2.3, 3.54, 56.64], [1.67, 1.16, 55.35], [3.38, 4.12, 55.52], [-0.46, 2.57, 55.5], [1.51, 11.59, 55.48], [2.33, 3.58, 54.27], [-1.26, 10.57, 54.28], [0.45, 1.69, 52.96], [2.87, 0.64, 52.96], [1.09, 4.12, 51.81], [3.94, 1.16, 51.76], [2.34, 11.46, 51.77], [3.27, 2.7, 51.77], [2.86, 0.64, 50.57], [0.46, 1.68, 50.57], [-1.25, 10.57, 49.32], [2.3, 3.59, 49.32], [1.66, 1.16, 48.12], [3.37, 4.12, 48.13], [-0.51, 2.58, 48.13], [1.56, 11.59, 48.12], [2.29, 3.6, 46.93], [-1.25, 10.56, 46.93], [0.46, 1.69, 45.68], [2.87, 0.63, 45.67], [1.09, 4.12, 44.48], [3.94, 1.16, 44.48], [-2.22, 11.46, 44.48], [3.27, 2.71, 44.48], [2.86, 0.64, 43.29], [0.46, 1.68, 43.29], [-1.25, 10.57, 42.03], [2.3, 3.59, 42.03], [1.66, 1.14, 40.84], [3.38, 4.11, 40.84], [-0.51, 2.57, 40.85], [1.56, 11.58, 40.86], [2.31, 3.58, 39.65], [-1.25, 10.57, 39.64], [0.56, 1.64, 38.23], [3.0, 0.57, 38.5], [-0.04, 9.99, 37.06], [3.89, 1.13, 37.2], [2.34, 11.46, 37.03], [3.23, 2.68, 37.3], [2.69, 0.63, 36.17], [0.25, 1.75, 35.86], [-0.13, 4.71, 56.65], [1.16, 9.46, 56.64], [0.53, 7.08, 55.35], [2.24, 10.04, 55.52], [-1.6, 8.5, 55.5], [2.65, 5.66, 55.48], [1.19, 9.5, 54.27], [-0.12, 4.65, 54.28], [-0.69, 7.61, 52.96], [1.73, 6.56, 52.96], [-0.05, 10.04, 51.81], [2.8, 7.08, 51.76], [3.48, 5.54, 51.77], [2.13, 8.63, 51.77], [1.72, 6.56, 50.57], [-0.68, 7.6, 50.57], [-0.11, 4.65, 49.32], [1.16, 9.52, 49.32], [0.52, 7.08, 48.12], [2.23, 10.04, 48.13], [-1.65, 8.5, 48.13], [2.7, 5.67, 48.12], [1.15, 9.52, 46.93], [-0.11, 4.64, 46.93], [-0.68, 7.61, 45.68], [1.73, 6.55, 45.67], [-0.05, 10.04, 44.48], [2.8, 7.08, 44.48], [-1.08, 5.54, 44.48], [2.13, 8.63, 44.48], [1.72, 6.56, 43.29], [-0.68, 7.6, 43.29], [-0.11, 4.65, 42.03], [1.16, 9.52, 42.03], [0.53, 7.09, 40.86], [2.24, 10.04, 40.84], [-1.65, 8.5, 40.87], [2.7, 5.66, 40.81], [1.17, 9.51, 39.64], [-0.08, 4.62, 39.67], [-0.82, 7.64, 38.56], [1.59, 6.59, 38.32], [1.05, 4.12, 37.22], [2.84, 7.06, 37.28], [3.45, 5.49, 37.43], [2.14, 8.59, 37.09], [1.91, 6.43, 35.97], [-0.51, 7.48, 36.23]], "largest_force_eV_per_A": 0.046}, "notes_on_the_results": {"warnings": ["In the slab of BaSiF₆, the elements' potentials have shifted from the bulk's by amounts that differ by 0.36 eV, and their mean places its edges.", "The joined cell has rearranged, moving an atom of Mg in Mg₃Sb₂ by 1.4 Å, and another search could end elsewhere."]}, "run_times": ["structure search with the learned potential PET-MAD and D3 (156 atoms): 572 s on 16 vCPUs (AMD EPYC).", "r²SCAN+rVV10 potentials and edges of a bulk crystal in our DFT code, 2 runs (5 to 8 atoms): 7 to 9 s each on 16 vCPUs (AMD EPYC, Intel Xeon).", "HSE06 band edges of a bulk crystal in our DFT code, 2 runs (5 to 8 atoms): 8 s each on 16 vCPUs (AMD EPYC).", "r²SCAN+rVV10 relaxation of a slab in our DFT code, 4 runs (60 to 156 atoms): 101 to 2,575 s each on 16 vCPUs (Intel Xeon).", "r²SCAN+rVV10 single point of a slab in our DFT code, 3 runs (60 to 156 atoms): 76 to 284 s each on 16 vCPUs (Intel Xeon)."]}